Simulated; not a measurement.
{"formula": "ZrV6Sn6", "space_group": "P6/mmm", "property": "Bader charges", "method": {"name": "r²SCAN, with Bader's analysis of the density", "program": "our DFT code", "known_error": "In our tests on over 100 crystals, our DFT code's and VASP's mean charges of an element differed by 0.01 e in the median, and by about 0.3 e at most, in perchlorates, where our DFT code's match a calculation with all the electrons."}, "notes": ["Sites are numbered by element in the order of the structure's list, and are given only where an element's atoms differ by 0.05 e or more.", "A Bader charge is not an oxidation state: in a salt it's usually smaller, and in an alloy it also counts how the atoms share the space.", "Our own script averages the atoms' charges, and gives any maximum of the density on a bond between two like atoms of a non-metal or metalloid to those atoms.", "Electrons between the atoms, as in an electride, count as an atom's unless the density has a maximum there.", "The values leave out spin–orbit coupling."], "caution": "The crystal's structure or ground state is in some doubt; see the notes after the results.", "structure": {"cell": {"a": 5.461, "c": 9.196}, "sites": [["Zr", "1a", 0, 0, 0], ["V", "6i", 0.5, 0, 0.2469], ["Sn", "2c", "1/3", "2/3", 0], ["Sn", "2d", "1/3", "2/3", 0.5], ["Sn", "2e", 0, 0, 0.3279]], "relaxed_in": "r²SCAN", "starting_structure": "a guess, made by putting other elements into another crystal's structure, and relaxing or resizing it with learned potentials"}, "values": {"mean_charges_e": {"Zr": 1.37, "V": 0.55, "Sn": -0.78}, "charges_of_unlike_sites_e": {"Sn1": -1.1, "Sn2": -0.45, "Sn3": -0.78}, "mean_basin_volumes_Å3": {"Zr": 16.5, "V": 12.8, "Sn": 24.1}}, "ground_state": {"method": "r²SCAN", "program": "our DFT code", "energy_above_hull_meV_per_atom": 0, "magnetic_order": "ferrimagnetic"}, "notes_on_the_results": {"notes": ["The remaining notes are on the crystal's structure and ground state.", "Only some starts reach its moments, and DFT often gives such a metal moments that the real one lacks, so this one's may not be real.", "In its magnetic order, a distortion strains the crystal by up to 0.3%, which is averaged out in the structure that is given."]}, "run_times": {"this_property": ["Our DFT code, r²SCAN single point with Bader charges (13 atoms, 600 k-points, spin-polarised): 1.8 min on 16 vCPUs (Intel Xeon)."]}}